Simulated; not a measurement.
{"material": "P-3m1 SrMg₂As₂(0001) on P6₃/mmc BaAgP(0001)", "family": "junctions of semiconductors and insulators", "design": {"substrate": "BaAgP", "film": "SrMg2As2", "fit": 1}, "method": "One abrupt interface between two stoichiometric slabs in vacuum, at 0 K, with the film strained to the substrate. Indices are on the axes of each space group's standard setting. Each crystal was relaxed beforehand in r²SCAN+rVV10 in VASP. The learned potential PET-MAD ranked its faces and endings, and with D3 chose the arrangement, and but for magnetic metals and some other magnets set the film's thinning and inner displacements and each slab's far face, which DFT holds as they are. r²SCAN+rVV10 in our DFT code (PAW, 480 eV, dipole correction) relaxed up to 6 Å on each side of the interface, and the same atoms of each slab alone, for up to three pairs of endings. The values are those of the pair with the highest work of separation less the cost of its two cuts, which is the potential's less what the bare slabs gain in DFT. Band edges are those of the unstrained bulk crystals in HSE06, plus any spin–orbit shift from r²SCAN in VASP, lined up by the atoms' potentials in each slab's middle, and followed to the interface along any field there.", "check_against_measurements": {"summary": "The valence offsets were compared with published measurements on 103 pairs, whatever face was measured, and the conduction offsets on 40, many of them derived from measured gaps. They were 0.91 and 0.93 eV off (root mean square). Half of the valence offsets were within 0.38 eV, but 19 missed by over 1 eV, and the worst by 3.9 eV. Sorted afterwards, those with a face that is said to be made neutral by a partly filled plane, or with a warning of a field, did no better than predicting no change, and those with a gap of over 6 eV were about 1.2 eV off. The work and the dipole are unchecked. About a fifth of the library was added after this comparison: most of its magnets, ordered alloys and semimetals, every crystal of over 24 atoms, and those with Pr, Nd or a noble gas.", "properties": {"valence offset": {"bar": "missed, with a mean error in a change of 0.92 eV, against a bar of 0.35 and 1.76 for predicting no change", "least_change_taken_as_resolved": "0.95 eV"}, "conduction offset": {"bar": "missed, with a mean error in a change of 0.70 eV, against a bar of 0.35 and 1.42 for predicting no change", "least_change_taken_as_resolved": "0.95 eV"}}}, "warnings": ["Nothing tests how far the two crystals would react in time, or whether this interface could be grown. Other faces, endings or oxygen contents can give very different values."], "caution": "Some of these results are doubtful; see the notes after them.", "substrate": {"formula": "BaAgP", "space_group": "P6_3/mmc", "lattice_lengths_A": [4.484, 4.484, 8.865], "face": "(0001)", "cells_in_the_ending": 2, "outer_planes_before_relaxing": "Ba, Ag₂P₂ at 2.2 Å", "on_the_relaxed_bare_face": "each element's outermost atom lies at a depth of 0.0 Å for Ba, 1.6 Å for Ag and 1.7 Å for P", "hse06_gap_eV": 0.73, "r2scan_rvv10_gap_without_spin_orbit_coupling_eV": 0.39, "spin_orbit_coupling_included": true, "bare_ionisation_energy_eV": 1.51, "bare_electron_affinity_eV": 0.77}, "film": {"formula": "SrMg2As2", "space_group": "P-3m1", "lattice_lengths_A": [4.402, 4.402, 7.389], "face": "(0001)", "cells_in_the_ending": 1, "outer_planes_before_relaxing": "Mg, As at 0.8 Å, Sr at 2.7 Å", "on_the_relaxed_bare_face": "each element's outermost atom lies at a depth of 0.0 Å for Mg, 0.6 Å for As and 2.5 Å for Sr", "note": "The lattice lengths are the unstrained crystal's, and the bare levels the strained film's.", "hse06_gap_eV": 1.86, "r2scan_rvv10_gap_without_spin_orbit_coupling_eV": 1.7, "spin_orbit_coupling_included": true, "bare_ionisation_energy_eV": 4.35, "bare_electron_affinity_eV": 2.49}, "fit": "2 cells of SrMg₂As₂(0001) on 2 of BaAgP(0001), with [11-20] along [11-20], in 34.8 Å² and 60 atoms; the film is strained by +1.9% and +1.9% in the plane and −1.0% along its normal", "values": {"valence_offset_eV": -1.14, "conduction_offset_eV": -0.01, "work_of_separation_J_per_m2": 1.23, "shortest_distance_across_A": 2.57, "interface_dipole_eV": 1.71, "alignment": "between types I and II, as the two conduction edges are nearly level"}, "standard_errors": {}, "definitions": {"valence_offset_eV": "The film's valence edge less the substrate's.", "conduction_offset_eV": "The film's conduction edge less the substrate's.", "work_of_separation_J_per_m2": "The energy to part the interface into two relaxed slabs, with the film still strained.", "shortest_distance_across_A": "The shortest distance between an atom of the substrate and one of the film.", "interface_dipole_eV": "How far joining raises the film's levels against the substrate's, from where a common vacuum level puts them."}, "search": ["the learned potential PET-MAD, with D3's dispersion, relaxed 32 placings, and has a work of separation of 1.27 J/m² for this one", "BaAgP(0001) is made neutral by a partly filled outer plane, and ends, before relaxing and in 2 cells of its face, in Ba, Ag₂P₂ at 2.2 Å", "SrMg₂As₂ ends, before relaxing and in one cell of its face, in Mg, As at 0.8 Å, Sr at 2.7 Å"], "other_endings": [], "bonding": "shortest distance across 2.57 Å (Mg–P, the film's atom first); contacts within 1.17 times their covalent radii and 0.7 Å of both atoms' shortest: Mg–P 2.9 per nm² at 2.57 Å, As–Ag 2.9 per nm² at 2.76 Å, Mg–Ag 14.4 per nm² at 2.95–3.11 Å, As–Ba 8.6 per nm² at 3.21–3.44 Å, Mg–Ba 2.9 per nm² at 3.23 Å", "structure": {"cell_A": [[4.484, 0.0, 0.0], [0.0, 7.766, 0.0], [0.0, 0.0, 56.0]], "symbols": "Ba Ag P Ag P Ba Ba Ag P Ag P Ba Ba Ag P Ag P Ba Ba Ag P Ag P Ba Ba Ag P Ag P Ba Mg As Sr As Mg Mg As Sr As Mg Mg As Sr As Mg Mg As Sr As Mg Mg As Sr As Mg Mg As Sr As Mg", "substrate_atoms": 30, "positions_from_the_learned_potential_A": [[4.48, 0.08, 6.85], [2.24, 1.42, 8.75], [2.24, 6.47, 8.54], [4.48, 5.01, 8.49], [4.48, 2.54, 8.89], [4.48, 7.72, 10.91], [2.24, 3.93, 10.88], [2.24, 6.47, 13.12], [2.24, 1.29, 13.12], [4.48, 2.59, 13.12], [0.0, 5.18, 13.12], [0.0, 0.0, 15.33], [2.24, 3.88, 15.33], [2.24, 1.29, 17.55], [2.24, 6.47, 17.55], [0.0, 5.18, 17.55], [4.48, 2.59, 17.55], [0.0, 0.0, 19.76], [2.24, 3.88, 19.76], [2.24, 6.47, 21.98], [2.24, 1.29, 21.98], [4.48, 2.59, 21.98], [0.0, 5.18, 21.98], [0.0, 7.76, 24.2], [2.24, 3.87, 24.22], [2.24, 1.18, 26.59], [2.25, 6.51, 26.18], [0.01, 6.53, 27.39], [4.48, 2.52, 26.33], [2.25, 4.05, 28.05], [0.0, 5.62, 49.15], [2.24, 6.91, 48.6], [2.25, 4.32, 46.61], [0.01, 5.62, 44.72], [2.25, 6.91, 43.92], [0.01, 5.62, 42.03], [2.25, 6.91, 41.23], [2.25, 4.32, 39.32], [0.01, 5.62, 37.41], [2.25, 6.91, 36.61], [0.01, 5.62, 34.71], [2.25, 6.9, 33.92], [2.25, 4.33, 31.99], [0.01, 5.73, 30.01], [2.25, 7.04, 29.26], [2.24, 1.74, 49.15], [0.0, 3.03, 48.6], [0.01, 0.44, 46.61], [2.25, 1.73, 44.72], [0.01, 3.03, 43.92], [2.25, 1.73, 42.03], [0.01, 3.03, 41.23], [0.01, 0.44, 39.32], [2.25, 1.73, 37.41], [0.01, 3.03, 36.61], [2.25, 1.73, 34.71], [0.0, 3.04, 33.9], [0.0, 0.42, 32.06], [2.25, 1.66, 30.16], [0.01, 1.44, 28.67]], "relaxed_positions_A": [[4.48, 0.08, 6.85], [2.24, 1.42, 8.75], [2.24, 6.47, 8.54], [4.48, 5.01, 8.49], [4.48, 2.54, 8.89], [4.48, 7.72, 10.91], [2.24, 3.93, 10.88], [2.24, 6.47, 13.12], [2.24, 1.29, 13.12], [4.48, 2.59, 13.12], [0.0, 5.18, 13.12], [0.0, 0.0, 15.33], [2.24, 3.88, 15.33], [2.24, 1.29, 17.55], [2.24, 6.47, 17.55], [0.0, 5.18, 17.55], [4.48, 2.59, 17.55], [0.0, 0.0, 19.76], [2.24, 3.88, 19.76], [2.24, 6.47, 21.98], [2.24, 1.29, 21.98], [4.48, 2.59, 21.98], [0.0, 5.18, 21.98], [0.0, 7.75, 24.19], [2.24, 3.89, 24.21], [2.24, 1.22, 26.52], [2.24, 6.55, 26.23], [0.0, 6.53, 27.4], [4.49, 2.53, 26.35], [2.24, 4.05, 28.03], [0.0, 5.61, 49.2], [2.24, 6.91, 48.64], [2.25, 4.32, 46.66], [0.0, 5.61, 44.77], [2.25, 6.91, 43.97], [0.0, 5.61, 42.07], [2.25, 6.9, 41.28], [2.25, 4.32, 39.36], [0.0, 5.61, 37.45], [2.25, 6.91, 36.65], [0.0, 5.61, 34.76], [2.25, 6.89, 33.97], [2.25, 4.32, 32.0], [0.0, 5.72, 30.03], [2.25, 7.02, 29.29], [2.24, 1.73, 49.2], [0.0, 3.02, 48.64], [0.0, 0.44, 46.66], [2.25, 1.73, 44.77], [0.0, 3.02, 43.97], [2.25, 1.73, 42.07], [0.0, 3.02, 41.28], [0.0, 0.43, 39.36], [2.25, 1.73, 37.45], [0.0, 3.02, 36.65], [2.25, 1.73, 34.76], [0.0, 3.03, 33.94], [0.0, 0.42, 32.09], [2.25, 1.66, 30.16], [0.0, 1.43, 28.67]], "largest_force_eV_per_A": 0.035}, "notes_on_the_results": {"warnings": ["Alone, the slab of BaAgP has states deep in its gap, as a face that isn't fully reconstructed does. Its bare levels, the dipole and the work may therefore be far from a real surface's, and so may the line-up where the crystals hardly bond.", "The joined cell has rearranged, moving an atom of Ag in BaAgP by 1.7 Å and an atom of Mg in SrMg₂As₂ by 1.7 Å, and another search could end elsewhere."]}, "run_times": ["structure search with the learned potential PET-MAD and D3 (60 atoms): 135 s on 16 vCPUs (AMD EPYC).", "r²SCAN+rVV10 potentials and edges of a bulk crystal in our DFT code, 2 runs (5 to 6 atoms): 5 to 8 s each on 16 vCPUs (AMD EPYC).", "HSE06 band edges of a bulk crystal in our DFT code, 2 runs (5 to 6 atoms): 8 to 12 s each on 16 vCPUs (AMD EPYC).", "r²SCAN+rVV10 relaxation of a slab in our DFT code, 3 runs (30 to 60 atoms): 22 to 106 s each on 16 vCPUs (AMD EPYC).", "r²SCAN+rVV10 single point of a slab in our DFT code, 2 runs (30 to 60 atoms): 97 to 307 s each on 16 vCPUs (AMD EPYC).", "r²SCAN+rVV10 single point of a slab in our DFT code (30 atoms): 16 s on 16 vCPUs (AMD EPYC)."]}